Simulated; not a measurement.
{"series": "Ordered monolayers: R = 11-aminoundecyl; bare AlN(10-10); 3.24 molecules per nm²", "what_changes": "the head", "about": "These values are gathered from the members' own records, and the series may have further members that aren't given here. A pair of members is compared in the methods that have both. The methods disagree on it if two put it in opposite orders, each by more than any stated margin, and it's otherwise too close to tell if one is within that margin. Signs are counted likewise. A percentage is null where the mean size is within the margin. Agreement between methods doesn't show that they're right.", "quantities": [{"quantity": "the energy of the equation, per molecule, in eV", "methods_and_checks": ["Plane-wave PAW DFT in VASP 6.6.1, at 0 K with no vibrations. rev-vdW-DF2 relaxed the structures, and r²SCAN+rVV10, optB88-vdW and BEEF-vdW are single points on those. These calculations missed our marks against measured monolayers, as their changes of work function are off by 69 to 87%, mostly too negative, and their energies are unchecked. A second, harder search of 55 random layers found a packing over 0.1 eV lower for 3 of them, by up to 0.3 eV (16%). It moved their changes of work function, which depend strongly on the packing, by about 0.14 eV (12%) on average, and by up to 1.6 eV."], "members": [{"member": "R–COOH → RCOO* + H*", "rev-vdW-DF2": -5.43, "r²SCAN+rVV10": -5.72, "optB88-vdW": -5.94, "BEEF-vdW": -5.1}, {"member": "R–PO(OH)₂ → RPO₃H* + H*", "note": "Protons moved as it relaxed. In each cell the molecules have given 2 to the face, where by the equation they give 1. The values are of the relaxed structure.", "rev-vdW-DF2": -7.37, "r²SCAN+rVV10": -7.78, "optB88-vdW": -7.94, "BEEF-vdW": -6.93}, {"member": "R–SH → RS* + H*", "rev-vdW-DF2": -3.93, "r²SCAN+rVV10": -4.07, "optB88-vdW": -4.34, "BEEF-vdW": -3.54}], "agreement": {"margin": 0.1, "all methods": {"on_each_member's_sign": {"agree": 3, "disagree": 0}, "on_each_pair's_order": {"agree": 3, "disagree": 0}}, "r²SCAN+rVV10 against rev-vdW-DF2": {"on_each_member's_sign": {"agree": 3, "disagree": 0}, "on_each_pair's_order": {"agree": 3, "disagree": 0}, "mean_difference": -0.28, "mean_absolute_difference_as_percent_of_the_mean_size": 5.0, "mean_absolute_difference_in_changes_between_members_as_percent_of_their_mean_size": 7.8}, "optB88-vdW against rev-vdW-DF2": {"on_each_member's_sign": {"agree": 3, "disagree": 0}, "on_each_pair's_order": {"agree": 3, "disagree": 0}, "mean_difference": -0.497, "mean_absolute_difference_as_percent_of_the_mean_size": 8.9, "mean_absolute_difference_in_changes_between_members_as_percent_of_their_mean_size": 4.7}, "BEEF-vdW against rev-vdW-DF2": {"on_each_member's_sign": {"agree": 3, "disagree": 0}, "on_each_pair's_order": {"agree": 3, "disagree": 0}, "mean_difference": 0.387, "mean_absolute_difference_as_percent_of_the_mean_size": 6.9, "mean_absolute_difference_in_changes_between_members_as_percent_of_their_mean_size": 3.2}}}, {"quantity": "the change of work function, in eV", "methods_and_checks": ["Plane-wave PAW DFT in VASP 6.6.1, at 0 K with no vibrations. rev-vdW-DF2 relaxed the structures, and r²SCAN+rVV10, optB88-vdW and BEEF-vdW are single points on those. These calculations missed our marks against measured monolayers, as their changes of work function are off by 69 to 87%, mostly too negative, and their energies are unchecked. A second, harder search of 55 random layers found a packing over 0.1 eV lower for 3 of them, by up to 0.3 eV (16%). It moved their changes of work function, which depend strongly on the packing, by about 0.14 eV (12%) on average, and by up to 1.6 eV."], "members": [{"member": "R–COOH → RCOO* + H*", "rev-vdW-DF2": -2.24, "r²SCAN+rVV10": -2.26, "optB88-vdW": -2.24, "BEEF-vdW": -2.12}, {"member": "R–PO(OH)₂ → RPO₃H* + H*", "note": "Protons moved as it relaxed. In each cell the molecules have given 2 to the face, where by the equation they give 1. The values are of the relaxed structure.", "rev-vdW-DF2": 0.01, "r²SCAN+rVV10": 0.12, "optB88-vdW": 0.04, "BEEF-vdW": 0.22}, {"member": "R–SH → RS* + H*", "rev-vdW-DF2": -1.82, "r²SCAN+rVV10": -1.81, "optB88-vdW": -1.81, "BEEF-vdW": -1.7}], "agreement": {"margin": 0.3, "all methods": {"on_each_member's_sign": {"agree": 2, "disagree": 0, "too_close_to_tell": 1}, "on_each_pair's_order": {"agree": 3, "disagree": 0}}, "r²SCAN+rVV10 against rev-vdW-DF2": {"on_each_member's_sign": {"agree": 2, "disagree": 0, "too_close_to_tell": 1}, "on_each_pair's_order": {"agree": 3, "disagree": 0}, "mean_difference": 0.0333, "mean_absolute_difference_as_percent_of_the_mean_size": 3.4, "mean_absolute_difference_in_changes_between_members_as_percent_of_their_mean_size": 5.8}, "optB88-vdW against rev-vdW-DF2": {"on_each_member's_sign": {"agree": 2, "disagree": 0, "too_close_to_tell": 1}, "on_each_pair's_order": {"agree": 3, "disagree": 0}, "mean_difference": 0.0133, "mean_absolute_difference_as_percent_of_the_mean_size": 1.0, "mean_absolute_difference_in_changes_between_members_as_percent_of_their_mean_size": 1.3}, "BEEF-vdW against rev-vdW-DF2": {"on_each_member's_sign": {"agree": 2, "disagree": 0, "too_close_to_tell": 1}, "on_each_pair's_order": {"agree": 3, "disagree": 0}, "mean_difference": 0.15, "mean_absolute_difference_as_percent_of_the_mean_size": 11.1, "mean_absolute_difference_in_changes_between_members_as_percent_of_their_mean_size": 4.0}}}]}